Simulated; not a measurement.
{"material": "Fm-3m TaN(100) on P-4m2 InGaAs₂(100) [zincblende (110)]", "family": "metals on semiconductors and insulators", "design": {"substrate": "InGaAs2", "film": "TaN Fm-3m", "fit": 1}, "method": "One abrupt interface between two stoichiometric slabs in vacuum, at 0 K, with the film strained to the substrate. Indices are on the axes of each space group's standard setting. Each crystal was relaxed beforehand in r²SCAN+rVV10 in VASP. The learned potential PET-MAD ranked its faces and endings, and with D3 chose the arrangement, and but for magnetic metals and some other magnets set the film's thinning and inner displacements and each slab's far face, which DFT holds as they are. r²SCAN+rVV10 in our DFT code (PAW, 480 eV, dipole correction) relaxed up to 6 Å on each side of the interface, and the same atoms of each slab alone, for up to three pairs of endings. The values are those of the pair with the highest work of separation less the cost of its two cuts, which is the potential's less what the bare slabs gain in DFT. Band edges are those of the unstrained bulk crystals in HSE06, plus any spin–orbit shift from r²SCAN in VASP, lined up by the atoms' potentials in each slab's middle, and followed to the interface along any field there.", "check_against_measurements": {"summary": "The barriers were compared with published measurements on 249 pairs, whatever face was measured and with a pair's two barriers related by its measured gap, and were 0.45 eV off for electrons and 0.53 for holes (root mean square), with the largest misses on wide gaps. Their differences between two substrates under one metal beat predicting none, though for electrons only narrowly without the gaps of over 5 eV, but those between two metals on one substrate didn't: they were 0.44 eV off against 0.38, though 70% of those measured at 0.2 eV or more had the right sign. The works were compared with those of 62 pairs, mostly from liquid drops on ceramics or glass and then raised by 28% (the median by which the solid metals' calculated surface energies exceed their liquids' measured surface tensions), and were 0.76 J/m² too high on average, most of all on nitrides, SiC and diamond, and their differences were worse than predicting none (1.04 against 0.54 J/m²). The dipole is unchecked. Where two metals' barriers were calculated to differ by 0.65 eV or more, the measured difference was typically a third of that, so a ranking of metals is the calculation's, and may not hold in real contacts. The 25 electron barriers that were calculated at 0.6 eV or less, with 1.5 eV or more for holes, were 0.5 eV too low on average. About a fifth of the library was added after this comparison: most of its magnets, ordered alloys and semimetals, every crystal of over 24 atoms, and those with Pr, Nd or a noble gas. Eleven electron barriers with those metals, seven of them Cr's, were then 0.77 eV off, or 0.43 without Cr on BN, which was 2.2 eV too low. Three more were stopped unfinished.", "properties": {"electron barrier": {"bar": "missed, with an error in a change of substrate of 0.63 eV, against a bar of 0.40 and 1.31 for predicting no change", "least_change_taken_as_resolved": "0.65 eV"}, "hole barrier": {"bar": "missed, with an error in a change of substrate of 0.80 eV, against a bar of 0.40 and 1.71 for predicting no change", "least_change_taken_as_resolved": "0.8 eV"}}, "failed": {"a barrier's change between two metals on one substrate": "an error of 0.44 eV, against a bar of 0.40 and 0.38 for predicting no change", "work of separation": "an error in a change of 1.04 J/m², against a bar of 0.45 and 0.54 for predicting no change"}}, "known_limit": "Against measurements of liquid metals on crystals with a gap, this method's works of separation did worse than predicting no change. They are those of ideal, clean faces, and can be many times the measured ones, above all on diamond, SiC and nitrides.", "warnings": ["Under this face, InGaAs₂'s ordered cell has planes with unlike shares of In and Ga, where a random alloy's are alike. So its bare levels and the values belong to this ordering and ending, and needn't be the alloy's.", "InGaAs₂ is a small ordered cell, which stands for a crystal whose mixed atoms are usually disordered. Its gap and band edges may differ from a random one's by a few tenths of an eV.", "Nothing tests how far the two crystals would react in time, or whether this interface could be grown. Other faces, endings or oxygen contents can give very different values."], "caution": "Some of these results are doubtful; see the notes after them.", "substrate": {"formula": "InGaAs2", "space_group": "P-4m2", "lattice_lengths_A": [4.129, 4.129, 5.929], "face": "(100)", "cells_in_the_ending": 1, "outer_planes_before_relaxing": "GaAs, InAs at 2.1 Å", "on_the_relaxed_bare_face": "each element's outermost atom lies at a depth of 0.0 Å for As, 0.8 Å for Ga and 2.2 Å for In", "hse06_gap_eV": 0.56, "r2scan_rvv10_gap_without_spin_orbit_coupling_eV": 0.33, "spin_orbit_coupling_included": true, "bare_ionisation_energy_eV": 5.18, "bare_electron_affinity_eV": 4.62}, "film": {"formula": "TaN", "space_group": "Fm-3m", "lattice_lengths_A": [4.389, 4.389, 4.389], "face": "(100)", "cells_in_the_ending": 1, "outer_planes_before_relaxing": "TaN, TaN at 2.2 Å", "on_the_relaxed_bare_face": "each element's outermost atom lies at a depth of 0.0 Å for N and 0.4 Å for Ta", "note": "The lattice lengths are the unstrained crystal's, and the bare levels the strained film's.", "bare_work_function_eV": 3.14}, "fit": "8 cells of TaN(100) on 3 of InGaAs₂(100), with [011] along [001], in 73.4 Å² and 168 atoms; the film is strained by −0.2% and −4.5% in the plane and +1.4% along its normal", "values": {"electron_barrier_eV": 0.2, "hole_barrier_eV": 0.36, "work_of_separation_J_per_m2": 1.36, "shortest_distance_across_A": 2.69, "interface_dipole_eV": -1.68}, "standard_errors": {"work_of_separation_J_per_m2": 0.02, "electron_barrier_eV": 0.2, "hole_barrier_eV": 0.2, "interface_dipole_eV": 0.22, "shortest_distance_across_A": 0.02}, "definitions": {"electron_barrier_eV": "The substrate's conduction edge less the Fermi level.", "hole_barrier_eV": "The Fermi level less the substrate's valence edge.", "work_of_separation_J_per_m2": "The energy to part the interface into two relaxed slabs, with the film still strained.", "shortest_distance_across_A": "The shortest distance between an atom of the substrate and one of the film.", "interface_dipole_eV": "How far joining raises the film's levels against the substrate's, from where a common vacuum level puts them.", "standard_errors": "Rough allowances for tied endings, a field in a slab, charge in r²SCAN's bands or a semimetal's gap on the k-mesh. They aren't statistical, and leave out the method's own error."}, "search": ["the learned potential PET-MAD, with D3's dispersion, relaxed 32 placings of 2 pairs of endings, and has a work of separation of 0.96 J/m² for this one", "InGaAs₂ ends, before relaxing and in one cell of its face, in GaAs, InAs at 2.1 Å", "TaN ends, before relaxing and in one cell of its face, in TaN, TaN at 2.2 Å", "InGaAs₂'s indices are on its ordered cell's axes, and its (100) is the (110) face of its parent zincblende"], "other_endings": ["in the same DFT with InGaAs₂ ending in InAs, GaAs at 2.1 Å, which ranks 0.04 J/m² behind: electron barrier 0.25 eV, hole barrier 0.31 eV, dipole −1.49 eV and work of separation 1.32 J/m², with a bare ionisation energy of 4.94 eV for InGaAs₂ and Ta–As nearest across (its joined cell's furthest atom, of N, moved 0.60 Å)", "another pair of endings ties with the first, in this ranking or in the potential's alone, so its values could have come first"], "bonding": "shortest distance across 2.69 Å (Ta–As, the film's atom first); contacts within 1.17 times their covalent radii and 0.7 Å of both atoms' shortest: Ta–As 5.4 per nm² at 2.69–3.15 Å, Ta–Ga 2.7 per nm² at 2.73–2.74 Å", "structure": {"cell_A": [[0.0, 5.929, 0.0], [-12.386, 0.0, 0.0], [0.0, 0.0, 50.4]], "symbols": "In As Ga As In As Ga As In As Ga As In As Ga As In As Ga As In As Ga As In As Ga As In As Ga As In As Ga As In As Ga As In As Ga As In As Ga As In As Ga As In As Ga As In As Ga As In As Ga As In As Ga As In As Ga As Ta N Ta N Ta N Ta N Ta N Ta N Ta N Ta N Ta N Ta N Ta N Ta N Ta N Ta N Ta N Ta N Ta N Ta N Ta N Ta N Ta N Ta N Ta N Ta N Ta N Ta N Ta N Ta N Ta N Ta N Ta N Ta N Ta N Ta N Ta N Ta N Ta N Ta N Ta N Ta N Ta N Ta N Ta N Ta N Ta N Ta N Ta N Ta N", "substrate_atoms": 72, "positions_from_the_learned_potential_A": [[-8.26, 5.51, 7.32], [-6.2, 4.1, 6.68], [-6.19, 2.98, 8.88], [-8.26, 1.6, 8.92], [-8.26, 5.92, 11.02], [-6.19, 4.31, 10.99], [-6.19, 2.96, 13.06], [-8.26, 1.6, 13.06], [-8.26, 0.0, 15.13], [-6.19, 4.33, 15.13], [-6.19, 2.96, 17.19], [-8.26, 1.6, 17.19], [-8.26, 0.0, 19.26], [-6.19, 4.33, 19.26], [-6.19, 2.96, 21.32], [-8.26, 1.6, 21.32], [-8.26, 0.0, 23.39], [-6.19, 4.33, 23.39], [-6.19, 2.93, 25.42], [-8.26, 1.58, 25.47], [-8.18, 0.02, 27.58], [-6.18, 4.29, 27.46], [-6.05, 3.17, 29.63], [-8.21, 1.66, 29.66], [-4.13, 5.51, 7.32], [-2.07, 4.1, 6.68], [-2.06, 2.98, 8.88], [-4.13, 1.6, 8.92], [-4.13, 5.92, 11.02], [-2.06, 4.31, 10.99], [-2.06, 2.96, 13.06], [-4.13, 1.6, 13.06], [-4.13, 0.0, 15.13], [-2.06, 4.33, 15.13], [-2.06, 2.96, 17.19], [-4.13, 1.6, 17.19], [-4.13, 0.0, 19.26], [-2.06, 4.33, 19.26], [-2.06, 2.96, 21.32], [-4.13, 1.6, 21.32], [-4.13, 0.0, 23.39], [-2.06, 4.33, 23.39], [-2.06, 2.95, 25.44], [-4.12, 1.58, 25.48], [-4.13, 5.89, 27.55], [-2.09, 4.27, 27.53], [-2.18, 3.1, 29.7], [-4.21, 1.4, 29.69], [-0.01, 5.51, 7.32], [-10.33, 4.1, 6.68], [-10.32, 2.98, 8.88], [-12.39, 1.6, 8.92], [-12.38, 5.92, 11.02], [-10.32, 4.31, 10.99], [-10.32, 2.96, 13.06], [0.0, 1.6, 13.06], [0.0, 0.0, 15.13], [-10.32, 4.33, 15.13], [-10.32, 2.96, 17.19], [0.0, 1.6, 17.19], [0.0, 0.0, 19.26], [-10.32, 4.33, 19.26], [-10.32, 2.96, 21.32], [0.0, 1.6, 21.32], [0.0, 0.0, 23.39], [-10.32, 4.33, 23.39], [-10.32, 2.95, 25.41], [-0.0, 1.58, 25.48], [-0.08, 5.92, 27.58], [-10.31, 4.43, 27.4], [-10.3, 2.69, 29.03], [-12.34, 1.61, 29.68], [-0.93, 2.47, 43.35], [-2.48, 0.99, 43.72], [-2.46, 0.99, 41.41], [-0.91, 2.48, 41.13], [-0.93, 2.48, 38.87], [-2.48, 1.0, 39.15], [-2.43, 0.93, 36.9], [-0.98, 2.51, 36.62], [-0.97, 2.54, 34.42], [-2.4, 0.96, 34.65], [-2.54, 0.95, 32.33], [-0.92, 2.44, 32.29], [-10.22, 2.47, 43.35], [-11.77, 0.99, 43.72], [-11.75, 0.99, 41.41], [-10.2, 2.48, 41.13], [-10.22, 2.48, 38.87], [-11.77, 1.0, 39.15], [-11.78, 1.04, 36.89], [-10.15, 2.44, 36.58], [-10.17, 2.41, 34.35], [-11.81, 1.03, 34.62], [-11.79, 0.95, 32.25], [-10.22, 2.5, 32.15], [-7.12, 2.47, 43.35], [-8.67, 0.99, 43.72], [-8.65, 0.99, 41.41], [-7.1, 2.48, 41.13], [-7.12, 2.48, 38.87], [-8.67, 1.0, 39.15], [-8.63, 0.94, 36.89], [-7.18, 2.52, 36.61], [-7.15, 2.54, 34.39], [-8.6, 0.96, 34.63], [-8.64, 0.96, 32.24], [-7.09, 2.44, 32.26], [-4.03, 2.47, 43.35], [-5.57, 0.99, 43.72], [-5.56, 0.99, 41.41], [-4.01, 2.48, 41.13], [-4.03, 2.48, 38.87], [-5.58, 1.0, 39.15], [-5.61, 1.04, 36.89], [-3.96, 2.44, 36.63], [-3.98, 2.41, 34.43], [-5.64, 1.04, 34.63], [-5.47, 0.94, 32.27], [-4.03, 2.51, 32.32], [-0.93, 5.43, 43.35], [-2.48, 3.95, 43.72], [-2.46, 3.96, 41.41], [-0.91, 5.44, 41.13], [-0.93, 5.44, 38.87], [-2.48, 3.96, 39.15], [-2.5, 4.02, 36.9], [-0.85, 5.4, 36.57], [-0.89, 5.39, 34.34], [-2.54, 4.0, 34.66], [-2.42, 3.96, 32.31], [-0.94, 5.44, 32.04], [-10.22, 5.43, 43.35], [-11.77, 3.95, 43.72], [-11.75, 3.96, 41.41], [-10.2, 5.44, 41.13], [-10.22, 5.44, 38.87], [-11.77, 3.96, 39.15], [-11.71, 3.91, 36.89], [-10.27, 5.48, 36.55], [-10.24, 5.49, 34.31], [-11.7, 3.91, 34.62], [-11.75, 3.99, 32.38], [-10.21, 5.42, 31.98], [-7.12, 5.43, 43.35], [-8.67, 3.95, 43.72], [-8.65, 3.96, 41.41], [-7.1, 5.44, 41.13], [-7.12, 5.44, 38.87], [-8.67, 3.96, 39.15], [-8.7, 4.01, 36.89], [-7.06, 5.4, 36.56], [-7.07, 5.39, 34.32], [-8.72, 3.99, 34.61], [-8.66, 3.99, 32.36], [-7.11, 5.45, 32.01], [-4.03, 5.43, 43.35], [-5.57, 3.95, 43.72], [-5.56, 3.96, 41.41], [-4.01, 5.44, 41.13], [-4.03, 5.44, 38.87], [-5.58, 3.96, 39.15], [-5.54, 3.91, 36.89], [-4.08, 5.48, 36.58], [-4.05, 5.49, 34.35], [-5.5, 3.91, 34.66], [-5.63, 3.98, 32.23], [-4.0, 5.35, 32.08]], "relaxed_positions_A": [[-8.26, 5.51, 7.32], [-6.2, 4.1, 6.68], [-6.19, 2.98, 8.88], [-8.26, 1.6, 8.92], [-8.26, 5.92, 11.02], [-6.19, 4.31, 10.99], [-6.19, 2.96, 13.06], [-8.26, 1.6, 13.06], [-8.26, 0.0, 15.13], [-6.19, 4.33, 15.13], [-6.19, 2.96, 17.19], [-8.26, 1.6, 17.19], [-8.26, 0.0, 19.26], [-6.19, 4.33, 19.26], [-6.19, 2.96, 21.32], [-8.26, 1.6, 21.32], [-8.26, 0.0, 23.39], [-6.19, 4.33, 23.39], [-6.19, 2.95, 25.43], [-8.25, 1.59, 25.48], [-8.17, 0.01, 27.59], [-6.16, 4.29, 27.48], [-6.04, 3.15, 29.66], [-8.22, 1.67, 29.65], [-4.13, 5.51, 7.32], [-2.07, 4.1, 6.68], [-2.06, 2.98, 8.88], [-4.13, 1.6, 8.92], [-4.13, 5.92, 11.02], [-2.06, 4.31, 10.99], [-2.06, 2.96, 13.06], [-4.13, 1.6, 13.06], [-4.13, 0.0, 15.13], [-2.06, 4.33, 15.13], [-2.06, 2.96, 17.19], [-4.13, 1.6, 17.19], [-4.13, 0.0, 19.26], [-2.06, 4.33, 19.26], [-2.06, 2.96, 21.32], [-4.13, 1.6, 21.32], [-4.13, 0.0, 23.39], [-2.06, 4.33, 23.39], [-2.06, 2.95, 25.43], [-4.12, 1.58, 25.48], [-4.13, 5.91, 27.57], [-2.1, 4.28, 27.5], [-2.23, 3.17, 29.7], [-4.17, 1.41, 29.74], [-0.01, 5.51, 7.32], [-10.33, 4.1, 6.68], [-10.32, 2.98, 8.88], [-12.39, 1.6, 8.92], [-12.38, 5.92, 11.02], [-10.32, 4.31, 10.99], [-10.32, 2.96, 13.06], [0.0, 1.6, 13.06], [0.0, 0.0, 15.13], [-10.32, 4.33, 15.13], [-10.32, 2.96, 17.19], [0.0, 1.6, 17.19], [0.0, 0.0, 19.26], [-10.32, 4.33, 19.26], [-10.32, 2.96, 21.32], [0.0, 1.6, 21.32], [0.0, 0.0, 23.39], [-10.32, 4.33, 23.39], [-10.33, 2.94, 25.4], [-0.01, 1.57, 25.49], [-0.08, 5.92, 27.61], [-10.31, 4.45, 27.37], [-10.29, 2.7, 28.99], [-12.38, 1.7, 29.64], [-0.86, 2.51, 43.49], [-2.41, 1.03, 43.86], [-2.39, 1.03, 41.55], [-0.84, 2.52, 41.27], [-0.86, 2.51, 39.01], [-2.41, 1.03, 39.29], [-2.39, 1.03, 37.04], [-0.85, 2.52, 36.73], [-0.77, 2.38, 34.42], [-2.47, 1.08, 34.65], [-2.51, 0.96, 32.37], [-0.92, 2.56, 32.34], [-10.15, 2.51, 43.49], [-11.7, 1.03, 43.86], [-11.68, 1.03, 41.55], [-10.13, 2.52, 41.27], [-10.15, 2.51, 39.01], [-11.7, 1.03, 39.29], [-11.68, 1.01, 37.05], [-10.15, 2.52, 36.67], [-10.22, 2.39, 34.35], [-11.67, 0.96, 34.97], [-11.75, 1.06, 32.17], [-10.19, 2.59, 32.06], [-7.06, 2.51, 43.49], [-8.6, 1.03, 43.86], [-8.59, 1.03, 41.55], [-7.04, 2.52, 41.27], [-7.06, 2.51, 39.01], [-8.61, 1.03, 39.29], [-8.61, 1.04, 37.01], [-7.06, 2.53, 36.73], [-6.97, 2.63, 34.41], [-8.55, 1.03, 34.66], [-8.65, 1.08, 32.25], [-7.09, 2.48, 32.28], [-3.96, 2.51, 43.49], [-5.51, 1.03, 43.86], [-5.49, 1.03, 41.55], [-3.94, 2.52, 41.27], [-3.96, 2.51, 39.01], [-5.51, 1.03, 39.29], [-5.53, 1.02, 37.03], [-3.96, 2.51, 36.75], [-4.08, 2.63, 34.47], [-5.54, 1.05, 34.75], [-5.4, 0.96, 32.3], [-3.93, 2.54, 32.39], [-0.86, 5.47, 43.49], [-2.41, 3.99, 43.86], [-2.39, 4.0, 41.55], [-0.84, 5.48, 41.27], [-0.86, 5.48, 39.01], [-2.41, 4.0, 39.29], [-2.41, 4.01, 37.01], [-0.86, 5.47, 36.68], [-0.84, 5.54, 34.36], [-2.38, 3.98, 34.67], [-2.4, 4.07, 32.27], [-0.86, 5.48, 32.03], [-10.15, 5.47, 43.49], [-11.7, 3.99, 43.86], [-11.68, 4.0, 41.55], [-10.13, 5.48, 41.27], [-10.15, 5.48, 39.01], [-11.7, 4.0, 39.29], [-11.68, 4.01, 37.04], [-10.13, 5.47, 36.65], [-10.2, 5.51, 34.35], [-11.72, 3.97, 34.64], [-11.67, 4.09, 32.43], [-10.15, 5.5, 31.93], [-7.06, 5.47, 43.49], [-8.6, 3.99, 43.86], [-8.59, 4.0, 41.55], [-7.04, 5.48, 41.27], [-7.06, 5.48, 39.01], [-8.61, 4.0, 39.29], [-8.62, 3.99, 37.05], [-7.08, 5.48, 36.72], [-7.0, 5.45, 34.36], [-8.66, 3.99, 34.6], [-8.66, 4.04, 32.42], [-7.11, 5.51, 32.11], [-3.96, 5.47, 43.49], [-5.51, 3.99, 43.86], [-5.49, 4.0, 41.55], [-3.94, 5.48, 41.27], [-3.96, 5.48, 39.01], [-5.51, 4.0, 39.29], [-5.49, 4.02, 37.06], [-3.94, 5.5, 36.7], [-4.0, 5.49, 34.36], [-5.51, 4.09, 34.97], [-5.6, 3.97, 32.24], [-3.99, 5.38, 32.07]], "largest_force_eV_per_A": 0.065}, "notes_on_the_results": {"warnings": ["The Fermi level has reached r²SCAN's own conduction band, whose carriers hold it back, so the barriers are less sure. The edges are read just behind the relaxed atoms."]}, "run_times": ["structure search with the learned potential PET-MAD and D3 (168 atoms): 247 s on 16 vCPUs (AMD EPYC).", "r²SCAN+rVV10 potentials and edges of a bulk crystal in our DFT code (4 atoms): 6 s on 16 vCPUs (AMD EPYC).", "HSE06 band edges of a bulk crystal in our DFT code (4 atoms): 7 s on 16 vCPUs (AMD EPYC).", "r²SCAN+rVV10 relaxation of a slab in our DFT code, 8 runs (72 to 168 atoms): 92 to 3,953 s each on 16 vCPUs (AMD EPYC, Intel Xeon).", "r²SCAN+rVV10 single point of a slab in our DFT code, 2 runs (168 atoms): 312 to 486 s each on 60 vCPUs (Intel Xeon).", "r²SCAN+rVV10 single point of a slab in our DFT code, 3 runs (72 to 96 atoms): 184 to 375 s each on 16 vCPUs (AMD EPYC, Intel Xeon)."]}